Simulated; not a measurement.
{"series": "Single impacts of Ar at 15 eV on bare faces of the class: oxide, along the normal, aimed at a point 0.1 Å from the middle of the widest gap between the top atoms", "what_changes": "the material or face, and with it the cell", "about": "These values are gathered from the members' own records, and the series may have further members that aren't given here. A pair of members is compared in the methods that have both. The methods disagree on it if two put it in opposite orders, each by more than any stated margin, and it's otherwise too close to tell if one is within that margin. Signs are counted likewise. A percentage is null where the mean size is within the margin. Agreement between methods doesn't show that they're right.", "quantities": [{"quantity": "the share of its energy that the projectile takes away, in %", "methods_and_checks": ["Each value is from one trajectory of a neutral atom into a slab at rest, by Born–Oppenheimer dynamics in VASP in the functional that is named. It hasn't been checked against measurements. The periodic cells are small, which can change what leaves and the damage. Such cells were tested against much larger ones with Ar, on a learned potential. Where either cell lost an atom off its top, both lost as many in about 70%. The counts of broken bonds differed by 28% of their mean. Bonds are judged by distance."], "members": [{"member": "bare MgO(100)", "note": "In r²SCAN: The Ar is reflected, and keeps 5.04 eV (33.6% of its energy). Nothing else leaves within 230 fs. No bond is left broken or new. Its own record lists a doubt.", "r²SCAN": 33.6}, {"member": "bare amorphous Al₂O₃", "note": "In r²SCAN: The Ar is reflected, and keeps 2.54 eV (17.0% of its energy). Nothing else leaves within 252 fs. Once relaxed, atoms of the slab that have moved by over 1 Å: none. The furthest move is 0.56 Å. Bonds between its remaining atoms that are broken: none. New ones: 1 Al–O (2.17 Å). That is only a rearrangement, within 0.2 eV of the untouched slab's energy.", "r²SCAN": 17.0}, {"member": "bare amorphous InGaZnO₄", "note": "In r²SCAN: The Ar is reflected, and keeps 1.72 eV (11.4% of its energy). Nothing else leaves within 342 fs. Once relaxed, atoms of the slab that have moved by over 1 Å: 1 Zn and 1 O (the deepest began 1.8 Å beneath the host's top). The furthest move is 2.71 Å. Bonds between its remaining atoms that are broken: 2 Zn–O and 1 In–O. New ones: 2 In–O, 1 Ga–O and 1 Zn–O (2.04 to 2.27 Å). Its own record lists a doubt.", "r²SCAN": 11.4}, {"member": "bare monoclinic HfO₂(-111)", "note": "In r²SCAN: The Ar is reflected, and keeps 7.45 eV (49.6% of its energy). Nothing else leaves within 184 fs. No bond is left broken or new.", "r²SCAN": 49.6}]}, {"quantity": "the projectile's greatest depth beneath the host's highest atom, in Å", "methods_and_checks": ["Each value is from one trajectory of a neutral atom into a slab at rest, by Born–Oppenheimer dynamics in VASP in the functional that is named. It hasn't been checked against measurements."], "members": [{"member": "bare MgO(100)", "note": "Its own record lists a doubt.", "r²SCAN": -0.73}, {"member": "bare amorphous Al₂O₃", "r²SCAN": 1.04}, {"member": "bare amorphous InGaZnO₄", "note": "Its own record lists a doubt.", "r²SCAN": 2.57}, {"member": "bare monoclinic HfO₂(-111)", "r²SCAN": 0.61}]}, {"quantity": "the greatest kinetic energy of any of the slab's atoms, in eV", "methods_and_checks": ["Each value is from one trajectory of a neutral atom into a slab at rest, by Born–Oppenheimer dynamics in VASP in the functional that is named. It hasn't been checked against measurements."], "members": [{"member": "bare MgO(100)", "note": "Its own record lists a doubt.", "r²SCAN": 1.72}, {"member": "bare amorphous Al₂O₃", "r²SCAN": 4.66}, {"member": "bare amorphous InGaZnO₄", "note": "Its own record lists a doubt.", "r²SCAN": 4.23}, {"member": "bare monoclinic HfO₂(-111)", "r²SCAN": 1.68}]}, {"quantity": "the potential energy at the step with the greatest force on the projectile, in eV", "methods_and_checks": ["Single points in VASP on structures from one r²SCAN trajectory for each member, counted from the slab at rest and the projectile far away. All the methods share those structures, and what an impact leaves is partly chance, so their agreement doesn't make a jump between members a trend. No such energy has been checked against a measurement."], "members": [{"member": "bare MgO(100)", "note": "Its own record lists a doubt.", "r²SCAN": 8.15, "r²SCAN+rVV10": 7.97, "PBEsol": 7.69, "RPBE": 8.89}, {"member": "bare amorphous Al₂O₃", "r²SCAN": 5.6, "r²SCAN+rVV10": 5.44, "PBEsol": 5.28, "RPBE": 6.16}, {"member": "bare amorphous InGaZnO₄", "note": "Its own record lists a doubt.", "r²SCAN": 3.61, "r²SCAN+rVV10": 3.46, "PBEsol": 3.34, "RPBE": 4.06}, {"member": "bare monoclinic HfO₂(-111)", "r²SCAN": 10.24, "r²SCAN+rVV10": 10.0, "PBEsol": 9.5, "RPBE": 11.24}], "agreement": {"margin": 0.2, "all methods": {"on_each_member's_sign": {"agree": 4, "disagree": 0}, "on_each_pair's_order": {"agree": 6, "disagree": 0}}, "r²SCAN+rVV10 against r²SCAN": {"on_each_member's_sign": {"agree": 4, "disagree": 0}, "on_each_pair's_order": {"agree": 6, "disagree": 0}, "mean_difference": -0.182, "mean_absolute_difference_as_percent_of_the_mean_size": 2.6, "mean_absolute_difference_in_changes_between_members_as_percent_of_their_mean_size": 1.3}, "PBEsol against r²SCAN": {"on_each_member's_sign": {"agree": 4, "disagree": 0}, "on_each_pair's_order": {"agree": 6, "disagree": 0}, "mean_difference": -0.447, "mean_absolute_difference_as_percent_of_the_mean_size": 6.5, "mean_absolute_difference_in_changes_between_members_as_percent_of_their_mean_size": 6.9}, "RPBE against r²SCAN": {"on_each_member's_sign": {"agree": 4, "disagree": 0}, "on_each_pair's_order": {"agree": 6, "disagree": 0}, "mean_difference": 0.688, "mean_absolute_difference_as_percent_of_the_mean_size": 10.0, "mean_absolute_difference_in_changes_between_members_as_percent_of_their_mean_size": 8.2}}}, {"quantity": "the lasting energy of the relaxed slab and of all that left it, in eV", "methods_and_checks": ["Single points in VASP on structures from one r²SCAN trajectory for each member, counted from the slab at rest and the projectile far away. All the methods share those structures, and what an impact leaves is partly chance, so their agreement doesn't make a jump between members a trend. No such energy has been checked against a measurement. The periodic cells are small, which can change what leaves and the damage. Such cells were tested against much larger ones with Ar, on a learned potential. Where either cell lost an atom off its top, both lost as many in about 70%. The counts of broken bonds differed by 28% of their mean. Bonds are judged by distance."], "members": [{"member": "bare MgO(100)", "note": "No bond is left broken or new. Its own record lists a doubt."}, {"member": "bare amorphous Al₂O₃", "r²SCAN": 0.01, "r²SCAN+rVV10": 0.02, "PBEsol": -0.02, "RPBE": -0.04}, {"member": "bare amorphous InGaZnO₄", "note": "Its own record lists a doubt.", "r²SCAN": 1.84, "r²SCAN+rVV10": 1.74, "PBEsol": 1.68, "RPBE": 1.75}, {"member": "bare monoclinic HfO₂(-111)", "note": "No bond is left broken or new."}], "agreement": {"margin": 0.3, "all methods": {"on_each_member's_sign": {"agree": 1, "disagree": 0, "too_close_to_tell": 1}, "on_each_pair's_order": {"agree": 1, "disagree": 0}}, "r²SCAN+rVV10 against r²SCAN": {"on_each_member's_sign": {"agree": 1, "disagree": 0, "too_close_to_tell": 1}, "on_each_pair's_order": {"agree": 1, "disagree": 0}, "mean_difference": -0.045, "mean_absolute_difference_as_percent_of_the_mean_size": 5.9, "mean_absolute_difference_in_changes_between_members_as_percent_of_their_mean_size": 6.0}, "PBEsol against r²SCAN": {"on_each_member's_sign": {"agree": 1, "disagree": 0, "too_close_to_tell": 1}, "on_each_pair's_order": {"agree": 1, "disagree": 0}, "mean_difference": -0.095, "mean_absolute_difference_as_percent_of_the_mean_size": 10.3, "mean_absolute_difference_in_changes_between_members_as_percent_of_their_mean_size": 7.1}, "RPBE against r²SCAN": {"on_each_member's_sign": {"agree": 1, "disagree": 0, "too_close_to_tell": 1}, "on_each_pair's_order": {"agree": 1, "disagree": 0}, "mean_difference": -0.07, "mean_absolute_difference_as_percent_of_the_mean_size": 7.6, "mean_absolute_difference_in_changes_between_members_as_percent_of_their_mean_size": 2.2}}}]}